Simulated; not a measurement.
{"title": "Ordered monolayers of R–PO(OH)₂ (R = dodecyl) on bare Mo(110)", "method": "Plane-wave PAW DFT in VASP 6.6.1, at 0 K with no vibrations. rev-vdW-DF2 relaxed the structures, and r²SCAN+rVV10, optB88-vdW and BEEF-vdW are single points on those. The three vdW-DFs use VASP's recommended PAW datasets at 500 eV, and r²SCAN+rVV10 harder ones at 600 eV. The single points have real-space projectors, a dipole correction and on a metal a finer mesh of k-points than the relaxations. Smearing is Gaussian, of 0.15 eV on a metal and otherwise 0.03, and energies are extrapolated to none. At each density, rigid molecules with extended chains were packed from random starts, the learned potential PET-MAD-S with D3 relaxed and varied the best of those, and DFT relaxed the lowest few. The free molecule is the lowest of up to four conformers, with its chain extended. A second search on the potential began from the lowest arrangements of the heads and their protons that it had found with ethyl tails.", "known_errors": "This kind of calculation missed our marks against measured monolayers, each of which was compared at its measured density, or else at the one with the lowest energy per molecule. For 33 layers the change of work function was off by 0.5 to 0.6 eV (69 to 87%, by the functional), mostly too negative, which is about as poor as guessing one value. Only 8 of those were measured from a clean face, and there rev-vdW-DF2 was off by 0.4 eV (56%). The tilts of 22 were off by 23° (109%), mostly too large. The thicknesses of 13 were off by 18%, and the densities of 18 by 19%, both mostly too small. The energies are unchecked. A second, harder search of 55 random layers found a packing over 0.1 eV lower for 3 of them, by up to 0.3 eV (16%). It moved their changes of work function, which depend strongly on the packing, by about 0.14 eV (12%) on average, and by up to 1.6 eV. Finer k-points moved 16 layers' energies by at most 0.02 eV (0.3% on average). The layer is a perfect crystal with at most three molecules in its cell, on a flat face. So small a cell can space the heads unevenly, which overstates a layer's crowding. A real layer has disordered chains, domains and pinholes, and may rebuild the face, as thiolates do on Cu, Ag and Au by binding adatoms. The search started from the stated form of the head, with acidic protons free to move, so another form may be lower. No barrier to forming the layer, or to its falling apart, was calculated. The energies leave out the entropy that a gas loses on binding, and any solvent, so they don't by themselves say which density forms. ", "face": {"name": "bare Mo(110)", "made": "The slab was cut from the bulk crystal, with 4 atomic layers. The lowest 2 are held at the bulk's places. It keeps the lattice constants of r²SCAN+rVV10, and was relaxed again in each layer's own cell."}, "molecule": {"formula": "C₁₂H₂₇O₃P", "smiles": "OP(=O)(O)CCCCCCCCCCCC", "R": "dodecyl"}, "equation": "R–PO(OH)₂ → RPO₃H* + ½ H₂", "notation": "* marks what is on the face, and a negative energy is downhill from the clean face and the gas. A tilt is from the face's normal, and the thickness runs from the clean face's highest atom to each molecule's highest, both other than H, and is averaged over the cell's molecules. The change of work function is that of the vacuum level over the face, against that under the slab.", "layers": [{"molecules_per_nm²": 4.77, "area_per_molecule_Å²": 21.0, "molecules_in_the_cell": 1, "k_points": "9×10", "energy_of_the_equation_per_molecule_eV": {"rev-vdW-DF2": -3.8, "r²SCAN+rVV10": -4.05, "optB88-vdW": -4.31, "BEEF-vdW": -3.08}, "energy_per_area_in_rev-vdW-DF2_eV_per_nm²": -18.1, "change_of_work_function_eV": {"rev-vdW-DF2": -2.77, "r²SCAN+rVV10": -2.84, "optB88-vdW": -2.74, "BEEF-vdW": -2.59}, "work_function_of_the_clean_slab_eV": {"rev-vdW-DF2": 4.83, "r²SCAN+rVV10": 4.76, "optB88-vdW": 4.85, "BEEF-vdW": 4.79}, "tilt_of_each_tail_degrees": [33], "thickness_Å": 16.0, "gauche_bonds_within_the_cell's_tails": 0, "each_molecule's_bonds_to_the_face_Å": ["O–Mo 2.20, O–Mo 2.21, O–Mo 2.39"], "packings_relaxed_with_the_potential": 239, "DFT's_other_packings_above_it_eV_per_molecule": [0.1, 0.1, 0.18]}, {"molecules_per_nm²": 4.09, "area_per_molecule_Å²": 24.5, "molecules_in_the_cell": 2, "k_points": "4×9", "energy_of_the_equation_per_molecule_eV": {"rev-vdW-DF2": -3.65, "r²SCAN+rVV10": -3.87, "optB88-vdW": -4.14, "BEEF-vdW": -3.0}, "energy_per_area_in_rev-vdW-DF2_eV_per_nm²": -14.9, "change_of_work_function_eV": {"rev-vdW-DF2": -2.53, "r²SCAN+rVV10": -2.61, "optB88-vdW": -2.51, "BEEF-vdW": -2.37}, "work_function_of_the_clean_slab_eV": {"rev-vdW-DF2": 4.83, "r²SCAN+rVV10": 4.77, "optB88-vdW": 4.86, "BEEF-vdW": 4.8}, "tilt_of_each_tail_degrees": [44, 42], "thickness_Å": 14.4, "gauche_bonds_within_the_cell's_tails": 0, "each_molecule's_bonds_to_the_face_Å": ["O–Mo 2.15, O–Mo 2.19, O–Mo 2.52", "O–Mo 2.18, O–Mo 2.24, O–Mo 2.41"], "packings_relaxed_with_the_potential": 238, "DFT's_other_packings_above_it_eV_per_molecule": [0.03, 0.03, 0.1]}, {"molecules_per_nm²": 3.58, "area_per_molecule_Å²": 28.0, "molecules_in_the_cell": 1, "k_points": "8×8", "energy_of_the_equation_per_molecule_eV": {"rev-vdW-DF2": -3.6, "r²SCAN+rVV10": -3.82, "optB88-vdW": -4.11, "BEEF-vdW": -2.91}, "energy_per_area_in_rev-vdW-DF2_eV_per_nm²": -12.9, "change_of_work_function_eV": {"rev-vdW-DF2": -1.73, "r²SCAN+rVV10": -1.81, "optB88-vdW": -1.69, "BEEF-vdW": -1.6}, "work_function_of_the_clean_slab_eV": {"rev-vdW-DF2": 4.86, "r²SCAN+rVV10": 4.76, "optB88-vdW": 4.85, "BEEF-vdW": 4.79}, "tilt_of_each_tail_degrees": [53], "thickness_Å": 12.3, "gauche_bonds_within_the_cell's_tails": 0, "each_molecule's_bonds_to_the_face_Å": ["O–Mo 2.15, O–Mo 2.26, O–Mo 2.28"], "packings_relaxed_with_the_potential": 237, "DFT's_other_packings_above_it_eV_per_molecule": [0.08]}], "between_the_densities": {"molecules_per_nm²_with_the_lowest_energy_per_molecule": {"rev-vdW-DF2": 4.77, "r²SCAN+rVV10": 4.77, "optB88-vdW": 4.77, "BEEF-vdW": 4.77}, "one_density_is_within_0.05_eV_of_the_lowest_in_every_method": true, "energy_of_each_added_molecule_eV": {"from 3.58 to 4.09 per nm²": {"rev-vdW-DF2": -4.0, "r²SCAN+rVV10": -4.2, "optB88-vdW": -4.3, "BEEF-vdW": -3.6}, "from 4.09 to 4.77 per nm²": {"rev-vdW-DF2": -4.7, "r²SCAN+rVV10": -5.2, "optB88-vdW": -5.3, "BEEF-vdW": -3.6}}, "note": "An added molecule's energy is a small difference between two layers, which magnifies their errors several times."}, "structure_of_one_layer": {"molecules_per_nm²": 4.77, "cell_Å": [[0.908, 5.134, 0.0], [-3.63, 2.567, 0.0], [0.0, 0.0, 42.0]], "atoms_Å": ["Mo -2.72 3.85 1.00 held", "Mo -1.82 5.13 3.22 held", "Mo -1.81 1.29 5.45", "Mo -0.90 2.57 7.60", "Mo 0.00 3.85 1.00 held", "Mo 0.00 0.00 3.22 held", "Mo -2.72 3.85 5.44", "Mo -1.81 5.13 7.60", "Mo -1.82 1.28 1.00 held", "Mo -0.91 2.57 3.22 held", "Mo 0.00 3.85 5.46", "Mo -0.01 -0.00 7.65", "O 1.68 2.52 9.81", "P 0.67 3.53 10.34", "O 0.87 4.96 9.84", "O -0.78 2.90 9.96", "C 0.72 3.49 12.14", "C 2.01 4.05 12.74", "C 2.14 3.70 14.22", "C 3.40 4.23 14.89", "C 3.51 3.83 16.36", "C 4.77 4.34 17.06", "C 4.88 3.90 18.52", "C 6.13 4.42 19.22", "C 6.23 3.96 20.68", "C 7.47 4.49 21.40", "C 7.57 4.02 22.85", "C 8.81 4.57 23.57", "H -1.49 3.64 10.04", "H -0.17 4.02 12.53", "H 0.60 2.42 12.41", "H 2.03 5.15 12.60", "H 2.88 3.67 12.18", "H 2.10 2.60 14.34", "H 1.25 4.08 14.77", "H 3.43 5.34 14.81", "H 4.29 3.87 14.35", "H 3.48 2.72 16.43", "H 2.62 4.18 16.91", "H 4.79 5.45 17.00", "H 5.67 4.00 16.50", "H 4.86 2.79 18.56", "H 3.98 4.24 19.07", "H 6.14 5.53 19.18", "H 7.03 4.09 18.67", "H 6.23 2.85 20.71", "H 5.32 4.28 21.23", "H 7.47 5.59 21.37", "H 8.38 4.17 20.85", "H 6.66 4.33 23.40", "H 7.58 2.92 22.88", "H 8.87 4.21 24.61", "H 8.79 5.67 23.60", "H 9.73 4.27 23.05"]}, "run_times": ["rev-vdW-DF2 relaxation of a molecule in VASP, with the learned potential PET-MAD-S choosing the steps, 4 runs (43 atoms): 391 to 605 s each on 32 vCPUs (AMD EPYC, Intel Xeon).", "single points of a molecule in VASP, in rev-vdW-DF2, optB88-vdW, BEEF-vdW (43 atoms): 412 s on 32 vCPUs (AMD EPYC).", "single points of a molecule in VASP, in r²SCAN+rVV10 (43 atoms): 683 s on 32 vCPUs (AMD EPYC).", "rev-vdW-DF2 relaxation of a molecule in VASP, with the learned potential PET-MAD-S choosing the steps (2 atoms): 160 s on 8 vCPUs (AMD EPYC).", "single points of a molecule in VASP, in rev-vdW-DF2, optB88-vdW, BEEF-vdW (2 atoms): 206 s on 8 vCPUs (AMD EPYC).", "single points of a molecule in VASP, in r²SCAN+rVV10 (2 atoms): 183 s on 8 vCPUs (AMD EPYC).", "search over packings with the learned potential PET-MAD-S and D3, 12 runs (24 to 58 atoms): 127 to 1,056 s each on 16 vCPUs (AMD EPYC, Intel Xeon).", "rev-vdW-DF2 relaxation in VASP, with the learned potential PET-MAD-S choosing the steps, 11 runs (54 to 112 atoms): 1,014 to 12,391 s each on 32 vCPUs (AMD EPYC, Intel Xeon).", "rev-vdW-DF2 relaxation in VASP, with the learned potential PET-MAD-S choosing the steps, 7 runs (12 to 28 atoms): 832 to 2,681 s each on 16 vCPUs (AMD EPYC).", "single points in VASP, in rev-vdW-DF2, optB88-vdW, BEEF-vdW, 3 runs (54 to 112 atoms): 1,733 to 3,024 s each on 32 vCPUs (AMD EPYC).", "single points in VASP, in r²SCAN+rVV10, 6 runs (12 to 112 atoms): 1,374 to 8,708 s each on 32 vCPUs (AMD EPYC, Intel Xeon).", "single points in VASP, in rev-vdW-DF2, with spin, 3 runs (54 to 112 atoms): 446 to 1,864 s each on 32 vCPUs (AMD EPYC, Intel Xeon).", "single points in VASP, in rev-vdW-DF2, optB88-vdW, BEEF-vdW, 3 runs (12 to 28 atoms): 2,645 to 5,576 s each on 16 vCPUs (AMD EPYC).", "search over packings with the learned potential PET-MAD-S and D3, 6 runs (52 to 112 atoms): 404 to 1,074 s each on 32 vCPUs (AMD EPYC)."]}